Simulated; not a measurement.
{"formula": "MgTi8S16", "space_group": "P-3m1", "property": "Bader charges", "method": {"name": "r²SCAN+rVV10, with Bader's analysis of the density", "program": "our DFT code", "known_error": "In our tests on over 100 crystals, our DFT code's and VASP's mean charges of an element differed by 0.01 e in the median, and by about 0.3 e at most, in perchlorates, where our DFT code's match a calculation with all the electrons."}, "notes": ["Sites are numbered by element in the order of the structure's list, and are given only where an element's atoms differ by 0.05 e or more.", "A Bader charge is not an oxidation state: in a salt it's usually smaller, and in an alloy it also counts how the atoms share the space.", "Our own script averages the atoms' charges, and gives any maximum of the density on a bond between two like atoms of a non-metal or metalloid to those atoms.", "Electrons between the atoms, as in an electride, count as an atom's unless the density has a maximum there."], "caution": "The crystal's structure or ground state is in some doubt; see the notes after the results.", "values": {"mean_charges_e": {"Mg": 1.71, "Ti": 1.82, "S": -1.02}, "charges_of_unlike_sites_e": {"S1": -0.96, "S2": -0.95, "S3": -1.13, "S4": -0.95}, "mean_basin_volumes_Å3": {"Mg": 5.5, "Ti": 8.8, "S": 25.1}}, "structure": {"cell": {"a": 6.816, "c": 11.847}, "sites": [["Mg", "1a", 0, 0, 0], ["Ti", "2c", 0, 0, 0.2669], ["Ti", "6i", 0.4974, 0.5026, 0.2578], ["S", "2d", "1/3", "2/3", 0.1359], ["S", "2d", "1/3", "2/3", 0.6272], ["S", "6i", 0.166, 0.834, 0.863], ["S", "6i", 0.168, 0.832, 0.3785]], "relaxed_in": "r²SCAN+rVV10", "starting_structure": "a guess, made by putting other elements into another crystal's structure, and relaxing or resizing it with learned potentials"}, "ground_state": {"method": "r²SCAN+rVV10", "program": "our DFT code", "energy_above_hull_meV_per_atom": 0, "magnetic_order": "none"}, "notes_on_the_results": {"notes": ["The remaining notes are on the crystal's structure and ground state.", "Learned potentials relaxed some other structures of this formula and put them higher, and DFT didn't calculate them, so one may still be lower."]}, "run_times": {"this_property": ["Our DFT code, r²SCAN+rVV10 single point with Bader charges (25 atoms, 576 k-points): 33 s on 16 vCPUs (AMD EPYC)."]}}